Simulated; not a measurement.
{"formula": "Ba28In11", "space_group": "Imm2", "property": "relaxed structure and formation energy", "method": {"name": "r²SCAN", "program": "dft", "known_error": "On alloys and other crystals with few anions or none in our tests, it missed measured formation enthalpies by 0.05 eV per atom and volumes by 1.5% on average. Its competing phases and elements may have used any of our builds. Put on one zero, their energies agreed within 0.13 meV per atom in nine of ten, but about one magnetic run in fifty ended in another state."}, "notes": ["A learned potential took the relaxation's first steps, and DFT finished it. No distortion of lower symmetry was looked for, except any that an order of spins or orbitals brings, so the crystal may be unstable against one.", "The hull is built from a list of measured and predicted phases of these elements, in the same method. Most of those were relaxed by a learned potential and then loosely by DFT, which in a few left the potential's cell as it was.", "The states at the Fermi level are averaged over about 0.1 eV.", "A label such as Ba1 counts that element's sites, in the structure's order.", "The formation energy is relative to bcc Ba and tetragonal In.", "Our list of phases has no other structure of this formula, so none was compared."], "caution": "Some of these results are doubtful; see the notes after them.", "values": {"formation_energy_eV_per_atom": -0.395, "energy_above_hull_meV_per_atom": 0, "cohesive_energy_eV_per_atom": 2.53, "band_gap_eV": 0.0, "states_at_fermi_level_per_eV_per_atom": 0.51, "unenhanced_sommerfeld_coefficient_mJ_per_K2_per_mol_of_atoms": 1.21, "density_g_per_cm3": 4.6, "volume_Å3_per_atom": 47.25, "magnetic_order": "ferromagnetic", "kind_of_order_is_decided_in_this_method": false, "net_moment_μB_per_formula_unit": 1.29, "dimensions_of_bonding": 3, "is_polar": true, "nearest_neighbours_Å": {"Ba–In": 3.47}, "neighbours": {"Ba1": "5 In (1 at 3.50 and 4 at 4.35 Å) and 10 Ba at 4.08 to 4.50 Å", "Ba2 and Ba11": "4 In at 3.47 to 3.87 Å and 8 Ba at 3.99 to 4.43 Å [distorted cuboctahedron]", "Ba3": "4 In (1 at 3.62, 1 at 3.78 and 2 at 3.83 Å) and 8 Ba at 4.05 to 4.50 Å", "Ba4": "3 In at 3.63 Å and 6 Ba at 4.04 to 4.25 Å", "Ba5": "3 In (1 at 3.62 and 2 at 3.69 Å) and 6 Ba at 4.02 to 4.18 Å", "Ba6": "4 In (1 at 3.56, 1 at 3.64 and 2 at 3.86 Å) and 8 Ba at 4.02 to 4.43 Å", "Ba7": "3 In (1 at 3.51 and 2 at 4.10 Å) and 10 Ba at 4.09 to 4.69 Å [2 more In at 4.68 Å]", "Ba8": "4 In (1 at 3.67, 2 at 3.79 and 1 at 4.07 Å) and 9 Ba at 4.03 to 4.69 Å", "Ba9": "3 In at 3.62 Å and 7 Ba at 4.03 to 4.68 Å", "Ba10": "3 In (1 at 3.58 and 2 at 3.77 Å) and 8 Ba at 3.99 to 4.50 Å", "Ba12": "3 In (1 at 3.51 and 2 at 3.93 Å) and 9 Ba at 4.10 to 4.57 Å", "Ba13": "4 In (1 at 3.65, 2 at 3.74 and 1 at 4.42 Å) and 10 Ba at 4.04 to 4.81 Å", "Ba14": "3 In (1 at 3.62 and 2 at 3.67 Å) and 7 Ba at 4.07 to 4.58 Å", "Ba15": "3 In (1 at 3.52 and 2 at 3.85 Å) and 10 Ba at 4.01 to 4.77 Å", "In1, In3 and In5": "9 Ba at 3.50 to 4.10 Å", "In2 and In4": "8 Ba at 3.51 to 4.07 Å [distorted cube]", "In6": "10 Ba (7 at 3.47 to 3.83 and 3 at 4.35 to 4.42 Å)"}, "lowest_mixture_of_other_formulas": [{"formula": "Ba8In3", "space_group": "P-1", "share_of_atoms": 0.927, "formation_energy_eV_per_atom": -0.375, "structure_is_by_analogy": true}, {"formula": "Ba3In2", "space_group": "P4_32_12", "share_of_atoms": 0.073, "formation_energy_eV_per_atom": -0.492, "structure_is_by_analogy": true}], "energy_above_that_mixture_meV_per_atom": -12}, "structure": {"cell": {"a": 6.08, "b": 70.401, "c": 8.61}, "sites": [["Ba", "2a", 0, 0, 0], ["Ba", "2b", 0, 0.5, 0.1845], ["Ba", "4d", 0, 0.0441, 0.6225], ["Ba", "4d", 0, 0.0596, 0.0753], ["Ba", "4d", 0, 0.1182, 0.7668], ["Ba", "4d", 0, 0.1366, 0.2089], ["Ba", "4d", 0, 0.177, 0.8364], ["Ba", "4d", 0, 0.2246, 0.2175], ["Ba", "4d", 0, 0.2379, 0.7501], ["Ba", "4d", 0, 0.2941, 0.071], ["Ba", "4d", 0, 0.3182, 0.6515], ["Ba", "4d", 0, 0.3537, 0.0293], ["Ba", "4d", 0, 0.4041, 0.6594], ["Ba", "4d", 0, 0.4168, 0.1378], ["Ba", "4d", 0, 0.4696, 0.7902], ["In", "2a", 0, 0, 0.4069], ["In", "4d", 0, 0.0911, 0.4089], ["In", "4d", 0, 0.1794, 0.4291], ["In", "4d", 0, 0.2746, 0.4548], ["In", "4d", 0, 0.3602, 0.4337], ["In", "4d", 0, 0.4578, 0.3929]], "relaxed_in": "r²SCAN", "before_relaxation": {"source": "a guess, made by putting other elements into another crystal's structure, and relaxing or resizing it with learned potentials", "space_group": "Imm2", "cell": {"a": 6.05, "b": 69.617, "c": 8.537}, "sites": [["Ba", "2a", 0, 0, 0], ["Ba", "2b", 0, 0.5, 0.193], ["Ba", "4d", 0, 0.0447, 0.6302], ["Ba", "4d", 0, 0.0584, 0.089], ["Ba", "4d", 0, 0.118, 0.7724], ["Ba", "4d", 0, 0.1371, 0.2113], ["Ba", "4d", 0, 0.1763, 0.8401], ["Ba", "4d", 0, 0.2253, 0.2174], ["Ba", "4d", 0, 0.2366, 0.7475], ["Ba", "4d", 0, 0.2942, 0.0726], ["Ba", "4d", 0, 0.3175, 0.6499], ["Ba", "4d", 0, 0.3535, 0.0264], ["Ba", "4d", 0, 0.4047, 0.6529], ["Ba", "4d", 0, 0.4161, 0.1344], ["Ba", "4d", 0, 0.4702, 0.7961], ["In", "2a", 0, 0, 0.4079], ["In", "4d", 0, 0.0915, 0.4047], ["In", "4d", 0, 0.1802, 0.4321], ["In", "4d", 0, 0.2732, 0.4569], ["In", "4d", 0, 0.36, 0.4331], ["In", "4d", 0, 0.4568, 0.3967]]}}, "notes_on_the_results": {"notes": ["The relaxed crystal is itself among the listed phases, one built by analogy with a form of Sr₂₈In₁₁.", "The magnetic order is undecided, since the lowest states are too close to rank with confidence. DFT often gives a metal weak moments that the real one lacks, so this one's may not be real."]}, "run_times": {"relaxation_and_ground_state": ["The learned potential PET-MAD, first guess at the structure, which DFT may not use (39 atoms): 10 s on 4 vCPUs (Intel Xeon).", "r²SCAN single point, 18 runs: from 58 s (39 atoms, 40 k-points, light settings) to 49 min (78 atoms, 30 k-points, spin-polarised, light settings) on 16 vCPUs (Intel Xeon), summing to 3.1 h.", "r²SCAN single point (156 atoms, 10 k-points, spin-polarised, light settings): 7.3 min on 32 vCPUs (Intel Xeon).", "r²SCAN relaxation, 2 runs (39 atoms, spin-polarised): 12 min (96 k-points, 2 steps) and 18 min (48 k-points, 6 steps) on 16 vCPUs (Intel Xeon).", "r²SCAN relaxation (78 atoms, 48 k-points, spin-polarised, 2 steps): 7.2 min on 32 vCPUs (Intel Xeon).", "r²SCAN relaxation, unfinished (39 atoms, 96 k-points, spin-polarised): 7.7 h on 16 vCPUs (Intel Xeon).", "r²SCAN single point with band energies (39 atoms, 96 k-points, bands at 62 k-points, spin-polarised): 13 min on 16 vCPUs (Intel Xeon).", "Together these used 193 vCPU-hours."]}}